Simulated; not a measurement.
{"material": "P-3m1 Ge₂Sb₂Te₅(0001) on I4₁/amd YVO₄(100)", "family": "junctions of semiconductors and insulators", "design": {"substrate": "YVO4", "film": "Ge2Sb2Te5", "fit": 1}, "method": "One abrupt interface between two stoichiometric slabs in vacuum, at 0 K, with the film strained to the substrate. Indices are on the axes of each space group's standard setting. Each crystal was relaxed beforehand in r²SCAN+rVV10 in VASP. The learned potential PET-MAD ranked its faces and endings, and with D3 chose the arrangement, and but for magnetic metals and some other magnets set the film's thinning and inner displacements and each slab's far face, which DFT holds as they are. r²SCAN+rVV10 in our DFT code (PAW, 480 eV, dipole correction) relaxed up to 6 Å on each side of the interface, and the same atoms of each slab alone, for up to three pairs of endings. The values are those of the pair with the highest work of separation less the cost of its two cuts, which is the potential's less what the bare slabs gain in DFT. Band edges are those of the unstrained bulk crystals in HSE06, plus any spin–orbit shift from r²SCAN in VASP, lined up by the atoms' potentials in each slab's middle, and followed to the interface along any field there.", "check_against_measurements": {"summary": "The valence offsets were compared with published measurements on 103 pairs, whatever face was measured, and the conduction offsets on 40, many of them derived from measured gaps. They were 0.91 and 0.93 eV off (root mean square). Half of the valence offsets were within 0.38 eV, but 19 missed by over 1 eV, and the worst by 3.9 eV. Sorted afterwards, those with a face that is said to be made neutral by a partly filled plane, or with a warning of a field, did no better than predicting no change, and those with a gap of over 6 eV were about 1.2 eV off. The work and the dipole are unchecked. About a fifth of the library was added after this comparison: most of its magnets, ordered alloys and semimetals, every crystal of over 24 atoms, and those with Pr, Nd or a noble gas.", "properties": {"valence offset": {"bar": "missed, with a mean error in a change of 0.92 eV, against a bar of 0.35 and 1.76 for predicting no change", "least_change_taken_as_resolved": "0.95 eV"}, "conduction offset": {"bar": "missed, with a mean error in a change of 0.70 eV, against a bar of 0.35 and 1.42 for predicting no change", "least_change_taken_as_resolved": "0.95 eV"}}}, "known_limit": "Our DFT code often warns that a k-mesh, which is shifted off Γ, lacks the crystal's symmetry. For 107 bulk crystals with that warning, the HSE06 gaps were within 0.1 eV of VASP's. Its effect on the slabs is untested.", "warnings": ["Spin–orbit coupling may close or invert Ge₂Sb₂Te₅'s gap, which these edges don't allow for, so they may be out by a few tenths of an eV.", "Ge₂Sb₂Te₅ is a small ordered cell, which stands for a crystal whose mixed atoms are usually disordered. Its gap and band edges may differ from a random one's by a few tenths of an eV.", "Nothing tests how far the two crystals would react in time, or whether this interface could be grown. Other faces, endings or oxygen contents can give very different values."], "substrate": {"formula": "YVO4", "space_group": "I4_1/amd", "lattice_lengths_A": [7.104, 7.104, 6.284], "face": "(100)", "cells_in_the_ending": 1, "outer_planes_before_relaxing": "O₂, Y₂V₂O₄ at 1.3 Å, O₂ at 2.6 Å", "on_the_relaxed_bare_face": "each element's outermost atom lies at a depth of 0.0 Å for O, 1.2 Å for V and 1.3 Å for Y", "hse06_gap_eV": 4.45, "r2scan_rvv10_gap_without_spin_orbit_coupling_eV": 3.3, "spin_orbit_coupling_included": true, "bare_ionisation_energy_eV": 8.65, "bare_electron_affinity_eV": 4.2}, "film": {"formula": "Ge2Sb2Te5", "space_group": "P-3m1", "lattice_lengths_A": [4.243, 4.243, 17.33], "face": "(0001)", "cells_in_the_ending": 1, "outer_planes_before_relaxing": "Te, Sb at 1.7 Å", "on_the_relaxed_bare_face": "each element's outermost atom lies at a depth of 0.0 Å for Te, 1.7 Å for Sb and 5.5 Å for Ge", "note": "The lattice lengths are the unstrained crystal's, and the bare levels the strained film's.", "hse06_gap_eV": 0.33, "r2scan_rvv10_gap_without_spin_orbit_coupling_eV": 0.37, "spin_orbit_coupling_included": true, "bare_ionisation_energy_eV": 4.56, "bare_electron_affinity_eV": 4.22}, "fit": "6 cells of Ge₂Sb₂Te₅(0001) on 2 of YVO₄(100), with [1-100] along [010], in 89.3 Å² and 252 atoms; the film is strained by −1.3% and −3.3% in the plane and +2.4% along its normal", "values": {"valence_offset_eV": 3.87, "conduction_offset_eV": -0.25, "work_of_separation_J_per_m2": 0.31, "shortest_distance_across_A": 3.13, "interface_dipole_eV": -0.22, "alignment": "straddling (type I), with the lower conduction edge in Ge₂Sb₂Te₅ and the higher valence edge in Ge₂Sb₂Te₅"}, "standard_errors": {}, "definitions": {"valence_offset_eV": "The film's valence edge less the substrate's.", "conduction_offset_eV": "The film's conduction edge less the substrate's.", "work_of_separation_J_per_m2": "The energy to part the interface into two relaxed slabs, with the film still strained.", "shortest_distance_across_A": "The shortest distance between an atom of the substrate and one of the film.", "interface_dipole_eV": "How far joining raises the film's levels against the substrate's, from where a common vacuum level puts them."}, "search": ["the learned potential PET-MAD, with D3's dispersion, relaxed 32 placings, and has a work of separation of 0.36 J/m² for this one", "YVO₄ ends, before relaxing and in one cell of its face, in O₂, Y₂V₂O₄ at 1.3 Å, O₂ at 2.6 Å", "Ge₂Sb₂Te₅ ends, before relaxing and in one cell of its face, in Te, Sb at 1.7 Å"], "other_endings": [], "bonding": "shortest distance across 3.13 Å (Te–O, the film's atom first); contacts within 1.17 times their covalent radii and 0.7 Å of both atoms' shortest: none", "structure": {"cell_A": [[0.0, 7.104, 0.0], [-12.567, 0.0, 0.0], [0.0, 0.0, 69.12]], "symbols": "O O Y Y V V O O O O O O O O Y Y V V O O O O O O O O Y Y V V O O O O O O O O Y Y V V O O O O O O O O Y Y V V O O O O O O O O Y Y V V O O O O O O O O Y Y V V O O O O O O O O Y Y V V O O O O O O O O Y Y V V O O O O O O O O Y Y V V O O O O O O O O Y Y V V O O O O O O O O Y Y V V O O O O O O Te Sb Te Ge Te Ge Te Sb Te Te Sb Te Ge Te Ge Te Sb Te Te Sb Te Ge Te Ge Te Sb Te Te Sb Te Ge Te Ge Te Sb Te Te Sb Te Ge Te Ge Te Sb Te Te Sb Te Ge Te Ge Te Sb Te Te Sb Te Ge Te Ge Te Sb Te Te Sb Te Ge Te Ge Te Sb Te Te Sb Te Ge Te Ge Te Sb Te Te Sb Te Ge Te Ge Te Sb Te Te Sb Te Ge Te Ge Te Sb Te Te Sb Te Ge Te Ge Te Sb Te", "substrate_atoms": 144, "positions_from_the_learned_potential_A": [[-1.16, 3.55, 7.07], [-0.4, 0.0, 7.07], [-4.75, 7.1, 8.39], [-3.1, 3.55, 8.39], [-6.29, 3.55, 8.25], [-1.56, 7.1, 8.25], [-5.15, 2.25, 8.2], [-2.7, 1.3, 8.2], [-5.15, 4.85, 8.19], [-2.7, 5.8, 8.2], [-0.5, 7.1, 9.63], [-1.07, 3.55, 9.63], [-4.25, 7.1, 10.57], [-3.61, 3.55, 10.57], [-1.56, 3.55, 11.85], [-6.3, 7.1, 11.86], [-3.14, 7.1, 11.88], [-4.71, 3.55, 11.88], [-2.06, 5.8, 11.89], [-5.8, 4.86, 11.88], [-2.06, 1.31, 11.88], [-5.8, 2.24, 11.88], [-3.62, 3.55, 13.18], [-4.24, 0.0, 13.18], [-1.09, 3.55, 14.11], [-0.48, 0.0, 14.11], [-4.71, 0.0, 15.42], [-3.14, 3.55, 15.42], [-6.28, 3.55, 15.42], [-1.57, 0.0, 15.42], [-5.19, 2.24, 15.42], [-2.67, 1.31, 15.42], [-5.19, 4.87, 15.42], [-2.67, 5.79, 15.42], [-0.48, 0.0, 16.74], [-1.09, 3.55, 16.74], [-4.24, 0.0, 17.66], [-3.62, 3.55, 17.66], [-1.57, 3.55, 18.97], [-6.28, 0.0, 18.97], [-3.14, 0.0, 18.97], [-4.71, 3.55, 18.97], [-2.05, 5.79, 18.97], [-5.81, 4.87, 18.97], [-2.05, 1.31, 18.97], [-5.81, 2.24, 18.97], [-3.62, 3.55, 20.29], [-4.24, 0.0, 20.29], [-1.09, 3.55, 21.21], [-0.48, 0.0, 21.21], [-4.7, 0.0, 22.51], [-3.16, 3.55, 22.51], [-6.29, 3.56, 22.52], [-1.57, 7.1, 22.52], [-5.2, 2.25, 22.54], [-2.66, 1.31, 22.53], [-5.2, 4.87, 22.51], [-2.65, 5.79, 22.51], [-0.46, 7.09, 23.83], [-1.12, 3.55, 23.83], [-4.2, 7.03, 24.77], [-3.66, 3.63, 24.77], [-1.61, 3.56, 25.98], [-6.25, 7.1, 25.99], [-3.15, 0.01, 26.13], [-4.71, 3.55, 26.13], [-2.02, 5.81, 26.3], [-5.84, 4.86, 26.29], [-2.01, 1.31, 26.1], [-5.85, 2.25, 26.1], [-3.56, 3.46, 27.34], [-4.3, 0.11, 27.34], [-7.45, 3.55, 7.07], [-6.69, 0.0, 7.07], [-11.03, 7.1, 8.39], [-9.39, 3.55, 8.39], [-0.01, 3.55, 8.25], [-7.84, 7.1, 8.25], [-11.43, 2.25, 8.2], [-8.99, 1.3, 8.2], [-11.43, 4.85, 8.19], [-8.98, 5.8, 8.2], [-6.78, 7.1, 9.63], [-7.35, 3.55, 9.63], [-10.53, 7.1, 10.57], [-9.89, 3.55, 10.57], [-7.84, 3.55, 11.85], [-0.01, 7.1, 11.86], [-9.43, 7.1, 11.88], [-10.99, 3.55, 11.88], [-8.34, 5.8, 11.89], [-12.08, 4.86, 11.88], [-8.34, 1.31, 11.88], [-12.08, 2.24, 11.88], [-9.9, 3.55, 13.18], [-10.52, 0.0, 13.18], [-7.38, 3.55, 14.11], [-6.76, 0.0, 14.11], [-11.0, 0.0, 15.42], [-9.43, 3.55, 15.42], [0.0, 3.55, 15.42], [-7.85, 0.0, 15.42], [-11.47, 2.24, 15.42], [-8.95, 1.31, 15.42], [-11.47, 4.87, 15.42], [-8.95, 5.79, 15.42], [-6.76, 0.0, 16.74], [-7.38, 3.55, 16.74], [-10.52, 0.0, 17.66], [-9.9, 3.55, 17.66], [-7.85, 3.55, 18.97], [0.0, 0.0, 18.97], [-9.43, 0.0, 18.97], [-11.0, 3.55, 18.97], [-8.33, 5.79, 18.97], [-12.09, 4.87, 18.97], [-8.33, 1.31, 18.97], [-12.09, 2.24, 18.97], [-9.9, 3.55, 20.29], [-10.52, 0.0, 20.29], [-7.38, 3.55, 21.21], [-6.76, 0.0, 21.21], [-10.98, 0.0, 22.51], [-9.44, 3.55, 22.51], [-0.01, 3.55, 22.52], [-7.85, 0.0, 22.52], [-11.49, 2.24, 22.52], [-8.94, 1.31, 22.51], [-11.48, 4.86, 22.53], [-8.94, 5.8, 22.53], [-6.74, 0.02, 23.83], [-7.4, 3.57, 23.83], [-10.49, 0.07, 24.77], [-9.94, 3.49, 24.77], [-7.89, 3.55, 25.99], [-12.53, 0.01, 25.98], [-9.43, 7.1, 26.13], [-10.99, 3.56, 26.13], [-8.3, 5.8, 26.11], [-12.13, 4.86, 26.1], [-8.31, 1.31, 26.29], [-12.12, 2.25, 26.29], [-9.85, 3.64, 27.35], [-10.58, 7.02, 27.34], [-6.07, 4.02, 62.05], [-3.98, 2.86, 60.31], [-3.98, 5.24, 58.24], [-6.08, 4.08, 56.55], [-3.98, 2.9, 54.79], [-3.98, 5.26, 53.03], [-6.08, 4.09, 51.33], [-3.98, 2.91, 49.26], [-3.98, 5.29, 47.51], [-6.08, 4.06, 44.32], [-3.98, 2.88, 42.57], [-3.98, 5.26, 40.49], [-6.08, 4.08, 38.8], [-3.98, 2.9, 37.04], [-3.98, 5.26, 35.28], [-6.07, 4.11, 33.6], [-3.98, 2.96, 31.5], [-4.0, 5.32, 29.81], [-10.26, 4.02, 62.05], [-8.17, 2.86, 60.31], [-8.17, 5.24, 58.24], [-10.27, 4.08, 56.55], [-8.17, 2.9, 54.79], [-8.17, 5.26, 53.03], [-10.27, 4.09, 51.33], [-8.17, 2.91, 49.26], [-8.17, 5.29, 47.51], [-10.27, 4.06, 44.32], [-8.17, 2.88, 42.57], [-8.17, 5.26, 40.49], [-10.27, 4.08, 38.8], [-8.17, 2.9, 37.04], [-8.17, 5.26, 35.28], [-10.27, 4.1, 33.63], [-8.18, 2.94, 31.52], [-8.14, 5.34, 29.77], [-8.17, 0.47, 62.05], [-6.07, 6.41, 60.31], [-6.08, 1.69, 58.24], [-8.17, 0.52, 56.55], [-6.08, 6.45, 54.79], [-6.08, 1.71, 53.03], [-8.17, 0.54, 51.33], [-6.08, 6.46, 49.26], [-6.08, 1.74, 47.51], [-8.17, 0.5, 44.32], [-6.08, 6.44, 42.57], [-6.08, 1.71, 40.49], [-8.17, 0.52, 38.8], [-6.08, 6.45, 37.04], [-6.08, 1.71, 35.28], [-8.19, 0.56, 33.6], [-6.07, 6.49, 31.52], [-6.1, 1.79, 29.76], [-1.88, 4.02, 62.05], [-12.35, 2.86, 60.31], [-12.36, 5.24, 58.24], [-1.89, 4.08, 56.55], [-12.36, 2.9, 54.79], [-12.36, 5.26, 53.03], [-1.89, 4.09, 51.33], [-12.36, 2.91, 49.26], [-12.36, 5.29, 47.51], [-1.89, 4.06, 44.32], [-12.36, 2.88, 42.57], [-12.36, 5.26, 40.49], [-1.89, 4.08, 38.8], [-12.36, 2.9, 37.04], [-12.36, 5.26, 35.28], [-1.9, 4.11, 33.59], [-12.36, 2.94, 31.53], [-12.38, 5.34, 29.77], [-12.36, 0.47, 62.05], [-10.26, 6.41, 60.31], [-10.27, 1.69, 58.24], [-12.36, 0.52, 56.55], [-10.27, 6.45, 54.79], [-10.27, 1.71, 53.03], [-12.36, 0.54, 51.33], [-10.27, 6.46, 49.26], [-10.27, 1.74, 47.51], [-12.36, 0.5, 44.32], [-10.27, 6.44, 42.57], [-10.27, 1.71, 40.49], [-12.36, 0.52, 38.8], [-10.27, 6.45, 37.04], [-10.27, 1.71, 35.28], [-12.35, 0.56, 33.59], [-10.27, 6.51, 31.5], [-10.26, 1.78, 29.82], [-3.98, 0.47, 62.05], [-1.88, 6.41, 60.31], [-1.89, 1.69, 58.24], [-3.98, 0.52, 56.55], [-1.89, 6.45, 54.79], [-1.89, 1.71, 53.03], [-3.98, 0.54, 51.33], [-1.89, 6.46, 49.26], [-1.89, 1.74, 47.51], [-3.98, 0.5, 44.32], [-1.89, 6.44, 42.57], [-1.89, 1.71, 40.49], [-3.98, 0.52, 38.8], [-1.89, 6.45, 37.04], [-1.89, 1.71, 35.28], [-3.98, 0.54, 33.63], [-1.89, 6.49, 31.53], [-1.87, 1.79, 29.77]], "relaxed_positions_A": [[-1.16, 3.55, 7.07], [-0.4, 0.0, 7.07], [-4.75, 7.1, 8.39], [-3.1, 3.55, 8.39], [-6.29, 3.55, 8.25], [-1.56, 7.1, 8.25], [-5.15, 2.25, 8.2], [-2.7, 1.3, 8.2], [-5.15, 4.85, 8.19], [-2.7, 5.8, 8.2], [-0.5, 7.1, 9.63], [-1.07, 3.55, 9.63], [-4.25, 7.1, 10.57], [-3.61, 3.55, 10.57], [-1.56, 3.55, 11.85], [-6.3, 7.1, 11.86], [-3.14, 7.1, 11.88], [-4.71, 3.55, 11.88], [-2.06, 5.8, 11.89], [-5.8, 4.86, 11.88], [-2.06, 1.31, 11.88], [-5.8, 2.24, 11.88], [-3.62, 3.55, 13.18], [-4.24, 0.0, 13.18], [-1.09, 3.55, 14.11], [-0.48, 0.0, 14.11], [-4.71, 0.0, 15.42], [-3.14, 3.55, 15.42], [-6.28, 3.55, 15.42], [-1.57, 0.0, 15.42], [-5.19, 2.24, 15.42], [-2.67, 1.31, 15.42], [-5.19, 4.87, 15.42], [-2.67, 5.79, 15.42], [-0.48, 0.0, 16.74], [-1.09, 3.55, 16.74], [-4.24, 0.0, 17.66], [-3.62, 3.55, 17.66], [-1.57, 3.55, 18.97], [-6.28, 0.0, 18.97], [-3.14, 0.0, 18.97], [-4.71, 3.55, 18.97], [-2.05, 5.79, 18.97], [-5.81, 4.87, 18.97], [-2.05, 1.31, 18.97], [-5.81, 2.24, 18.97], [-3.62, 3.55, 20.29], [-4.24, 0.0, 20.29], [-1.09, 3.55, 21.21], [-0.48, 0.0, 21.21], [-4.7, 0.0, 22.53], [-3.15, 3.55, 22.53], [-6.29, 3.56, 22.52], [-1.57, 7.1, 22.52], [-5.2, 2.25, 22.53], [-2.66, 1.31, 22.53], [-5.2, 4.87, 22.51], [-2.65, 5.79, 22.51], [-0.47, 7.09, 23.84], [-1.1, 3.54, 23.84], [-4.22, 7.04, 24.76], [-3.64, 3.63, 24.75], [-1.6, 3.56, 26.03], [-6.26, 7.11, 26.03], [-3.15, 0.01, 26.11], [-4.71, 3.55, 26.11], [-2.02, 5.8, 26.27], [-5.84, 4.86, 26.26], [-2.01, 1.31, 26.07], [-5.84, 2.25, 26.06], [-3.57, 3.46, 27.32], [-4.29, 0.1, 27.32], [-7.45, 3.55, 7.07], [-6.69, 0.0, 7.07], [-11.03, 7.1, 8.39], [-9.39, 3.55, 8.39], [-0.01, 3.55, 8.25], [-7.84, 7.1, 8.25], [-11.43, 2.25, 8.2], [-8.99, 1.3, 8.2], [-11.43, 4.85, 8.19], [-8.98, 5.8, 8.2], [-6.78, 7.1, 9.63], [-7.35, 3.55, 9.63], [-10.53, 7.1, 10.57], [-9.89, 3.55, 10.57], [-7.84, 3.55, 11.85], [-0.01, 7.1, 11.86], [-9.43, 7.1, 11.88], [-10.99, 3.55, 11.88], [-8.34, 5.8, 11.89], [-12.08, 4.86, 11.88], [-8.34, 1.31, 11.88], [-12.08, 2.24, 11.88], [-9.9, 3.55, 13.18], [-10.52, 0.0, 13.18], [-7.38, 3.55, 14.11], [-6.76, 0.0, 14.11], [-11.0, 0.0, 15.42], [-9.43, 3.55, 15.42], [0.0, 3.55, 15.42], [-7.85, 0.0, 15.42], [-11.47, 2.24, 15.42], [-8.95, 1.31, 15.42], [-11.47, 4.87, 15.42], [-8.95, 5.79, 15.42], [-6.76, 0.0, 16.74], [-7.38, 3.55, 16.74], [-10.52, 0.0, 17.66], [-9.9, 3.55, 17.66], [-7.85, 3.55, 18.97], [0.0, 0.0, 18.97], [-9.43, 0.0, 18.97], [-11.0, 3.55, 18.97], [-8.33, 5.79, 18.97], [-12.09, 4.87, 18.97], [-8.33, 1.31, 18.97], [-12.09, 2.24, 18.97], [-9.9, 3.55, 20.29], [-10.52, 0.0, 20.29], [-7.38, 3.55, 21.21], [-6.76, 0.0, 21.21], [-10.99, -0.0, 22.53], [-9.44, 3.55, 22.53], [-0.0, 3.55, 22.52], [-7.85, 0.0, 22.52], [-11.49, 2.24, 22.51], [-8.94, 1.32, 22.51], [-11.48, 4.86, 22.53], [-8.94, 5.8, 22.53], [-6.75, 0.02, 23.84], [-7.39, 3.57, 23.84], [-10.5, 0.07, 24.75], [-9.92, 3.48, 24.76], [-7.88, 3.55, 26.03], [-12.54, 0.0, 26.03], [-9.44, 7.1, 26.11], [-10.99, 3.56, 26.11], [-8.3, 5.8, 26.07], [-12.13, 4.86, 26.07], [-8.3, 1.3, 26.26], [-12.12, 2.25, 26.27], [-9.85, 3.65, 27.32], [-10.57, 7.01, 27.32], [-6.07, 4.01, 62.06], [-3.97, 2.85, 60.31], [-3.98, 5.23, 58.24], [-6.07, 4.06, 56.55], [-3.98, 2.89, 54.79], [-3.98, 5.25, 53.04], [-6.08, 4.08, 51.34], [-3.98, 2.9, 49.26], [-3.98, 5.28, 47.52], [-6.08, 4.04, 44.32], [-3.98, 2.87, 42.58], [-3.98, 5.24, 40.5], [-6.07, 4.06, 38.8], [-3.98, 2.89, 37.04], [-3.98, 5.25, 35.29], [-6.06, 4.1, 33.57], [-3.98, 2.96, 31.5], [-3.99, 5.34, 29.82], [-10.26, 4.01, 62.06], [-8.16, 2.85, 60.31], [-8.17, 5.23, 58.24], [-10.26, 4.06, 56.55], [-8.17, 2.89, 54.79], [-8.17, 5.25, 53.04], [-10.26, 4.08, 51.34], [-8.17, 2.9, 49.26], [-8.17, 5.28, 47.52], [-10.26, 4.04, 44.32], [-8.17, 2.87, 42.58], [-8.17, 5.24, 40.5], [-10.26, 4.06, 38.8], [-8.17, 2.89, 37.04], [-8.17, 5.25, 35.29], [-10.26, 4.1, 33.61], [-8.17, 2.94, 31.52], [-8.13, 5.35, 29.75], [-8.16, 0.46, 62.06], [-6.07, 6.4, 60.31], [-6.07, 1.68, 58.24], [-8.17, 0.51, 56.55], [-6.08, 6.44, 54.79], [-6.08, 1.7, 53.04], [-8.17, 0.53, 51.34], [-6.07, 6.45, 49.26], [-6.08, 1.73, 47.52], [-8.17, 0.49, 44.32], [-6.07, 6.42, 42.58], [-6.08, 1.69, 40.5], [-8.17, 0.51, 38.8], [-6.08, 6.44, 37.04], [-6.08, 1.7, 35.29], [-8.19, 0.55, 33.57], [-6.07, 6.49, 31.53], [-6.11, 1.8, 29.75], [-1.88, 4.01, 62.06], [-12.35, 2.85, 60.31], [-12.36, 5.23, 58.24], [-1.89, 4.06, 56.55], [-12.36, 2.89, 54.79], [-12.36, 5.25, 53.04], [-1.89, 4.08, 51.34], [-12.36, 2.9, 49.26], [-12.36, 5.28, 47.52], [-1.89, 4.04, 44.32], [-12.36, 2.87, 42.58], [-12.36, 5.24, 40.5], [-1.89, 4.06, 38.8], [-12.36, 2.89, 37.04], [-12.36, 5.25, 35.29], [-1.9, 4.1, 33.56], [-12.36, 2.94, 31.54], [-12.39, 5.35, 29.75], [-12.35, 0.46, 62.06], [-10.26, 6.4, 60.31], [-10.26, 1.68, 58.24], [-12.36, 0.51, 56.55], [-10.26, 6.44, 54.79], [-10.26, 1.7, 53.04], [-12.36, 0.53, 51.34], [-10.26, 6.45, 49.26], [-10.26, 1.73, 47.52], [-12.36, 0.49, 44.32], [-10.26, 6.42, 42.58], [-10.26, 1.69, 40.5], [-12.36, 0.51, 38.8], [-10.26, 6.44, 37.04], [-10.26, 1.7, 35.29], [-12.35, 0.55, 33.56], [-10.27, 6.52, 31.5], [-10.26, 1.79, 29.82], [-3.98, 0.46, 62.06], [-1.88, 6.4, 60.31], [-1.89, 1.68, 58.24], [-3.98, 0.51, 56.55], [-1.89, 6.44, 54.79], [-1.89, 1.7, 53.04], [-3.98, 0.53, 51.34], [-1.89, 6.45, 49.26], [-1.89, 1.73, 47.52], [-3.98, 0.49, 44.32], [-1.88, 6.42, 42.58], [-1.89, 1.69, 40.5], [-3.98, 0.51, 38.8], [-1.89, 6.44, 37.04], [-1.89, 1.7, 35.29], [-3.98, 0.54, 33.61], [-1.89, 6.49, 31.53], [-1.85, 1.79, 29.76]], "largest_force_eV_per_A": 0.009}, "run_times": ["structure search with the learned potential PET-MAD and D3 (252 atoms): 580 s on 16 vCPUs (AMD EPYC).", "r²SCAN+rVV10 potentials and edges of a bulk crystal in our DFT code, 2 runs (9 to 12 atoms): 9 s each on 16 vCPUs (AMD EPYC).", "HSE06 band edges of a bulk crystal in our DFT code, 2 runs (9 to 12 atoms): 17 to 21 s each on 16 vCPUs (AMD EPYC, Intel Xeon).", "r²SCAN+rVV10 relaxation of a slab in our DFT code, 3 runs (108 to 252 atoms): 119 to 1,451 s each on 16 vCPUs (AMD EPYC, Intel Xeon).", "r²SCAN+rVV10 single point of a slab in our DFT code (252 atoms): 507 s on 60 vCPUs (Intel Xeon).", "r²SCAN+rVV10 single point of a slab in our DFT code, 2 runs (108 to 144 atoms): 131 to 165 s each on 16 vCPUs (AMD EPYC, Intel Xeon)."]}